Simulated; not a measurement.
{"series": "Ordered monolayers: R–COOH → RCOO* + ½ H₂; bare β-Mo₂N(001), with an N-rich top layer; 3.69 molecules per nm²", "what_changes": "the tail", "about": "These values are gathered from the members' own records, and the series may have further members that aren't given here. A pair of members is compared in the methods that have both. The methods disagree on it if two put it in opposite orders, each by more than any stated margin, and it's otherwise too close to tell if one is within that margin. Signs are counted likewise. A percentage is null where the mean size is within the margin. Agreement between methods doesn't show that they're right.", "quantities": [{"quantity": "the energy of the equation, per molecule, in eV", "methods_and_checks": ["Plane-wave PAW DFT in VASP 6.6.1, at 0 K with no vibrations. rev-vdW-DF2 relaxed the structures, and r²SCAN+rVV10, optB88-vdW and BEEF-vdW are single points on those. These calculations missed our marks against measured monolayers, as their changes of work function are off by 69 to 87%, mostly too negative, and their energies are unchecked. A second, harder search of 55 random layers found a packing over 0.1 eV lower for 3 of them, by up to 0.3 eV (16%). It moved their changes of work function, which depend strongly on the packing, by about 0.14 eV (12%) on average, and by up to 1.6 eV."], "members": [{"member": "R = butyl", "rev-vdW-DF2": -2.5, "r²SCAN+rVV10": -2.75, "optB88-vdW": -2.73, "BEEF-vdW": -2.07}, {"member": "R = phenyl", "rev-vdW-DF2": -2.41, "r²SCAN+rVV10": -2.65, "optB88-vdW": -2.6, "BEEF-vdW": -2.11}, {"member": "R = octyl", "rev-vdW-DF2": -2.66, "r²SCAN+rVV10": -2.9, "optB88-vdW": -3.01, "BEEF-vdW": -2.36}, {"member": "R = 1H,1H,2H,2H-perfluorodecyl", "rev-vdW-DF2": -2.77, "r²SCAN+rVV10": -3.22, "optB88-vdW": -3.39, "BEEF-vdW": -2.65}, {"member": "R = dodecyl", "rev-vdW-DF2": -3.01, "r²SCAN+rVV10": -3.23, "optB88-vdW": -3.48, "BEEF-vdW": -2.66}, {"member": "R = octadecyl", "rev-vdW-DF2": -3.49, "r²SCAN+rVV10": -3.69, "optB88-vdW": -4.17, "BEEF-vdW": -3.1}], "agreement": {"margin": 0.1, "all methods": {"on_each_member's_sign": {"agree": 6, "disagree": 0}, "on_each_pair's_order": {"agree": 13, "disagree": 0, "too_close_to_tell": 2}}, "r²SCAN+rVV10 against rev-vdW-DF2": {"on_each_member's_sign": {"agree": 6, "disagree": 0}, "on_each_pair's_order": {"agree": 13, "disagree": 0, "too_close_to_tell": 2}, "mean_difference": -0.267, "mean_absolute_difference_as_percent_of_the_mean_size": 9.5, "mean_absolute_difference_in_changes_between_members_as_percent_of_their_mean_size": 19.0}, "optB88-vdW against rev-vdW-DF2": {"on_each_member's_sign": {"agree": 6, "disagree": 0}, "on_each_pair's_order": {"agree": 13, "disagree": 0, "too_close_to_tell": 2}, "mean_difference": -0.423, "mean_absolute_difference_as_percent_of_the_mean_size": 15.1, "mean_absolute_difference_in_changes_between_members_as_percent_of_their_mean_size": 53.1}, "BEEF-vdW against rev-vdW-DF2": {"on_each_member's_sign": {"agree": 6, "disagree": 0}, "on_each_pair's_order": {"agree": 13, "disagree": 0, "too_close_to_tell": 2}, "mean_difference": 0.315, "mean_absolute_difference_as_percent_of_the_mean_size": 11.2, "mean_absolute_difference_in_changes_between_members_as_percent_of_their_mean_size": 26.6}}}, {"quantity": "the change of work function, in eV", "methods_and_checks": ["Plane-wave PAW DFT in VASP 6.6.1, at 0 K with no vibrations. rev-vdW-DF2 relaxed the structures, and r²SCAN+rVV10, optB88-vdW and BEEF-vdW are single points on those. These calculations missed our marks against measured monolayers, as their changes of work function are off by 69 to 87%, mostly too negative, and their energies are unchecked. A second, harder search of 55 random layers found a packing over 0.1 eV lower for 3 of them, by up to 0.3 eV (16%). It moved their changes of work function, which depend strongly on the packing, by about 0.14 eV (12%) on average, and by up to 1.6 eV."], "members": [{"member": "R = butyl", "rev-vdW-DF2": -0.61, "r²SCAN+rVV10": -0.42, "optB88-vdW": -0.55, "BEEF-vdW": -0.43}, {"member": "R = phenyl", "rev-vdW-DF2": -0.71, "r²SCAN+rVV10": -0.55, "optB88-vdW": -0.67, "BEEF-vdW": -0.55}, {"member": "R = octyl", "rev-vdW-DF2": -0.5, "r²SCAN+rVV10": -0.32, "optB88-vdW": -0.44, "BEEF-vdW": -0.32}, {"member": "R = 1H,1H,2H,2H-perfluorodecyl", "rev-vdW-DF2": 0.91, "r²SCAN+rVV10": 1.1, "optB88-vdW": 0.97, "BEEF-vdW": 1.1}, {"member": "R = dodecyl", "rev-vdW-DF2": -0.51, "r²SCAN+rVV10": -0.33, "optB88-vdW": -0.45, "BEEF-vdW": -0.33}, {"member": "R = octadecyl", "rev-vdW-DF2": -0.64, "r²SCAN+rVV10": -0.47, "optB88-vdW": -0.59, "BEEF-vdW": -0.46}], "agreement": {"margin": 0.3, "all methods": {"on_each_member's_sign": {"agree": 6, "disagree": 0}, "on_each_pair's_order": {"agree": 5, "disagree": 0, "too_close_to_tell": 10}}, "r²SCAN+rVV10 against rev-vdW-DF2": {"on_each_member's_sign": {"agree": 6, "disagree": 0}, "on_each_pair's_order": {"agree": 5, "disagree": 0, "too_close_to_tell": 10}, "mean_difference": 0.178, "mean_absolute_difference_as_percent_of_the_mean_size": 27.6, "mean_absolute_difference_in_changes_between_members_as_percent_of_their_mean_size": 2.4}, "optB88-vdW against rev-vdW-DF2": {"on_each_member's_sign": {"agree": 6, "disagree": 0}, "on_each_pair's_order": {"agree": 5, "disagree": 0, "too_close_to_tell": 10}, "mean_difference": 0.055, "mean_absolute_difference_as_percent_of_the_mean_size": 8.5, "mean_absolute_difference_in_changes_between_members_as_percent_of_their_mean_size": 1.5}, "BEEF-vdW against rev-vdW-DF2": {"on_each_member's_sign": {"agree": 6, "disagree": 0}, "on_each_pair's_order": {"agree": 5, "disagree": 0, "too_close_to_tell": 10}, "mean_difference": 0.178, "mean_absolute_difference_as_percent_of_the_mean_size": 27.6, "mean_absolute_difference_in_changes_between_members_as_percent_of_their_mean_size": 1.7}}}]}